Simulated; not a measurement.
{"material": "Fd-3m LiZn(100) on Fm-3m PbS(100)", "family": "metals on semiconductors and insulators", "design": {"substrate": "PbS", "film": "LiZn", "fit": 1}, "method": "One abrupt interface between two stoichiometric slabs in vacuum, at 0 K, with the film strained to the substrate. Indices are on the axes of each space group's standard setting. Each crystal was relaxed beforehand in r²SCAN+rVV10 in VASP. The learned potential PET-MAD ranked its faces and endings, and with D3 chose the arrangement, and but for magnetic metals and some other magnets set the film's thinning and inner displacements and each slab's far face, which DFT holds as they are. r²SCAN+rVV10 in our DFT code (PAW, 480 eV, dipole correction) relaxed up to 6 Å on each side of the interface, and the same atoms of each slab alone, for up to three pairs of endings. The values are those of the pair with the highest work of separation less the cost of its two cuts, which is the potential's less what the bare slabs gain in DFT. Band edges are those of the unstrained bulk crystals in HSE06, plus any spin–orbit shift, lined up by the atoms' potentials in each slab's middle, and followed to the interface along any field there. The spin–orbit shifts of PbS are HSE06's own, on that build. They're how far the whole zone's edges move, against the mean potential, when the coupling is turned on.", "check_against_measurements": {"summary": "The barriers were compared with published measurements on 249 pairs, whatever face was measured and with a pair's two barriers related by its measured gap, and were 0.45 eV off for electrons and 0.53 for holes (root mean square), with the largest misses on wide gaps. Their differences between two substrates under one metal beat predicting none, though for electrons only narrowly without the gaps of over 5 eV, but those between two metals on one substrate didn't: they were 0.44 eV off against 0.38, though 70% of those measured at 0.2 eV or more had the right sign. The works were compared with those of 62 pairs, mostly from liquid drops on ceramics or glass and then raised by 28% (the median by which the solid metals' calculated surface energies exceed their liquids' measured surface tensions), and were 0.76 J/m² too high on average, most of all on nitrides, SiC and diamond, and their differences were worse than predicting none (1.04 against 0.54 J/m²). The dipole is unchecked. Where two metals' barriers were calculated to differ by 0.65 eV or more, the measured difference was typically a third of that, so a ranking of metals is the calculation's, and may not hold in real contacts. The 25 electron barriers that were calculated at 0.6 eV or less, with 1.5 eV or more for holes, were 0.5 eV too low on average. About a fifth of the library was added after this comparison: most of its magnets, ordered alloys and semimetals, every crystal of over 24 atoms, and those with Pr, Nd or a noble gas. Eleven electron barriers with those metals, seven of them Cr's, were then 0.77 eV off, or 0.43 without Cr on BN, which was 2.2 eV too low. Three more were stopped unfinished.", "properties": {"electron barrier": {"bar": "missed, with an error in a change of substrate of 0.63 eV, against a bar of 0.40 and 1.31 for predicting no change", "least_change_taken_as_resolved": "0.65 eV"}, "hole barrier": {"bar": "missed, with an error in a change of substrate of 0.80 eV, against a bar of 0.40 and 1.71 for predicting no change", "least_change_taken_as_resolved": "0.8 eV"}}, "failed": {"a barrier's change between two metals on one substrate": "an error of 0.44 eV, against a bar of 0.40 and 0.38 for predicting no change", "work of separation": "an error in a change of 1.04 J/m², against a bar of 0.45 and 0.54 for predicting no change"}}, "known_limit": "Against measurements of liquid metals on crystals with a gap, this method's works of separation did worse than predicting no change. They are those of ideal, clean faces, and can be many times the measured ones, above all on diamond, SiC and nitrides. Our DFT code often warns that a k-mesh, which is shifted off Γ, lacks the crystal's symmetry. For 107 bulk crystals with that warning, the HSE06 gaps were within 0.1 eV of VASP's. Its effect on the slabs is untested.", "warnings": ["Nothing tests how far the two crystals would react in time, or whether this interface could be grown. Other faces, endings or oxygen contents can give very different values."], "caution": "Some of these results are doubtful; see the notes after them.", "substrate": {"formula": "PbS", "space_group": "Fm-3m", "lattice_lengths_A": [5.944, 5.944, 5.944], "face": "(100)", "cells_in_the_ending": 1, "outer_planes_before_relaxing": "PbS, PbS at 3.0 Å", "on_the_relaxed_bare_face": "each element's outermost atom lies at a depth of 0.0 Å for Pb and 0.0 Å for S", "hse06_gap_eV": 0.3, "r2scan_rvv10_gap_without_spin_orbit_coupling_eV": 0.59, "spin_orbit_coupling_included": true, "bare_ionisation_energy_eV": 4.4, "bare_electron_affinity_eV": 4.1}, "film": {"formula": "LiZn", "space_group": "Fd-3m", "lattice_lengths_A": [6.076, 6.076, 6.076], "face": "(100)", "cells_in_the_ending": 1, "outer_planes_before_relaxing": "LiZn, LiZn at 1.5 Å", "on_the_relaxed_bare_face": "each element's outermost atom lies at a depth of 0.0 Å for Li and 0.5 Å for Zn", "note": "The lattice lengths are the unstrained crystal's, and the bare levels the strained film's.", "bare_work_function_eV": 3.37}, "fit": "1 cell of LiZn(100) on 1 of PbS(100), with [01-1] along [011], in 17.7 Å² and 32 atoms; the film is strained by −2.2% and −2.2% in the plane and +3.5% along its normal", "values": {"electron_barrier_eV": null, "hole_barrier_eV": null, "work_of_separation_J_per_m2": 0.98, "shortest_distance_across_A": 2.37, "interface_dipole_eV": null}, "standard_errors": {"electron_barrier_eV": null, "hole_barrier_eV": null, "interface_dipole_eV": null}, "definitions": {"electron_barrier_eV": "The substrate's conduction edge less the Fermi level.", "hole_barrier_eV": "The Fermi level less the substrate's valence edge.", "work_of_separation_J_per_m2": "The energy to part the interface into two relaxed slabs, with the film still strained.", "shortest_distance_across_A": "The shortest distance between an atom of the substrate and one of the film.", "interface_dipole_eV": "How far joining raises the film's levels against the substrate's, from where a common vacuum level puts them.", "standard_errors": "Rough allowances for tied endings, a field in a slab, charge in r²SCAN's bands or a semimetal's gap on the k-mesh. They aren't statistical, and leave out the method's own error."}, "search": ["the learned potential PET-MAD, with D3's dispersion, relaxed 32 placings, and has a work of separation of 1.00 J/m² for this one", "PbS ends, before relaxing and in one cell of its face, in PbS, PbS at 3.0 Å", "LiZn ends, before relaxing and in one cell of its face, in LiZn, LiZn at 1.5 Å"], "other_endings": [], "bonding": "shortest distance across 2.37 Å (Li–S, the film's atom first); contacts within 1.17 times their covalent radii and 0.7 Å of both atoms' shortest: Li–S 5.7 per nm² at 2.37 Å, Zn–Pb 5.7 per nm² at 2.95 Å", "structure": {"cell_A": [[4.203, 0.0, 0.0], [0.0, 4.203, 0.0], [0.0, 0.0, 48.0]], "symbols": "Pb S Pb S Pb S Pb S Pb S Pb S Pb S Pb S Li Zn Li Zn Li Zn Li Zn Li Zn Li Zn Li Zn Li Zn", "substrate_atoms": 16, "positions_from_the_learned_potential_A": [[2.11, 2.1, 6.64], [0.01, 0.01, 6.69], [0.0, 4.2, 9.46], [2.11, 2.1, 9.42], [2.1, 2.1, 12.57], [0.0, 0.0, 12.57], [0.0, 0.0, 15.54], [2.1, 2.1, 15.54], [2.1, 2.1, 18.52], [0.0, 0.0, 18.52], [0.0, 0.0, 21.49], [2.1, 2.1, 21.49], [2.1, 2.1, 24.47], [0.01, 4.2, 24.49], [0.0, 0.0, 27.5], [2.12, 2.09, 27.37], [2.14, 4.16, 41.36], [0.04, 2.05, 40.91], [0.05, 4.15, 39.45], [2.14, 2.06, 39.53], [0.04, 2.05, 37.9], [2.15, 4.16, 37.97], [2.15, 2.05, 36.42], [0.05, 4.16, 36.42], [2.15, 4.16, 34.89], [0.05, 2.06, 34.9], [0.04, 4.16, 33.39], [2.15, 2.06, 33.36], [0.05, 2.06, 31.85], [2.14, 4.16, 31.78], [2.13, 2.08, 29.73], [0.03, 4.16, 30.43]], "relaxed_positions_A": [[2.11, 2.1, 6.64], [0.01, 0.01, 6.69], [0.0, 4.2, 9.46], [2.11, 2.1, 9.42], [2.1, 2.1, 12.57], [0.0, 0.0, 12.57], [0.0, 0.0, 15.54], [2.1, 2.1, 15.54], [2.1, 2.1, 18.52], [0.0, 0.0, 18.52], [0.0, 0.0, 21.49], [2.1, 2.1, 21.49], [2.1, 2.1, 24.46], [0.0, 4.2, 24.5], [0.01, 0.01, 27.45], [2.12, 2.09, 27.35], [2.14, 4.16, 41.4], [0.03, 2.06, 40.95], [0.04, 4.16, 39.5], [2.13, 2.06, 39.58], [0.04, 2.06, 37.94], [2.14, 4.16, 38.01], [2.14, 2.06, 36.47], [0.04, 4.16, 36.46], [2.14, 4.16, 34.93], [0.04, 2.06, 34.91], [0.03, 4.16, 33.42], [2.14, 2.06, 33.4], [0.04, 2.06, 31.86], [2.13, 4.16, 31.81], [2.13, 2.07, 29.72], [0.03, 4.17, 30.4]], "largest_force_eV_per_A": 0.014}, "notes_on_the_results": {"warnings": ["Spin–orbit coupling may close or invert PbS's gap, so its edges may be out by a few tenths of an eV.", "The comparison with measurements had no search of the whole zone, and took every spin–orbit shift from r²SCAN, so it doesn't test how the edges of PbS are found here."], "why_null": "Values of electron_barrier_eV, hole_barrier_eV and interface_dipole_eV that aren't known to be sound are left out."}, "run_times": ["structure search with the learned potential PET-MAD and D3 (32 atoms): 74 s on 16 vCPUs (AMD EPYC).", "r²SCAN+rVV10 potentials and edges of a bulk crystal in our DFT code (2 atoms): 5 s on 16 vCPUs (AMD EPYC).", "HSE06 band edges of a bulk crystal in our DFT code (2 atoms): 8 s on 16 vCPUs (AMD EPYC).", "r²SCAN+rVV10 relaxation of a slab in our DFT code, 3 runs (16 to 32 atoms): 15 to 38 s each on 16 vCPUs (AMD EPYC).", "r²SCAN+rVV10 single point of a slab in our DFT code, 3 runs (16 to 32 atoms): 8 to 31 s each on 16 vCPUs (AMD EPYC).", "HSE06 band edges of PbS, at listed points and over the zone, in our DFT code (2 atoms): 9 s on 16 vCPUs (AMD EPYC).", "HSE06 band edges of PbS over the zone, without and with spin–orbit coupling, each started from r²SCAN, in our DFT code (2 atoms): 54 s on 16 vCPUs (Intel Xeon)."]}